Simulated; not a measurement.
{"material": "Hf2Pd2In", "structure_type": "space group P4/mbm", "space_group": "P4/mbm (127)", "method": "Plane-wave PAW DFT, on a perfect, fully ordered crystal. r²SCAN, PBEsol and RPBE each relaxed it at 0 K within its space group, and searched its primitive cell for a lower electronic or magnetic state. Each keeps its own lattice. The main method is r²SCAN, whose lattice and moments any further method takes, with no such search. Spin–orbit coupling is left out unless it's named. The values are thermal means at 295 K over the interpolated bands' Fermi surface, of both spins. ρλ is the resistivity times the mean free path if every state has the same path, and at equal specularity and reflection a lower one usually means that walls and grain boundaries cost less. Its mean is that of the mean conductivity. The ballistic conductance is per area of the named plane. Sheets are counted in the double-zone scheme where the space group sticks bands together. A separate HSE06 run did search for a lower state, and the doubts give its result. These values have no lab check of their own.", "conventional_cell_by_method": {"r²SCAN": {"a_A": 7.4971, "c_A": 3.369}, "PBEsol": {"a_A": 7.4533, "c_A": 3.3438}, "RPBE": {"a_A": 7.6183, "c_A": 3.4161}}, "primitive_cell_in_r²SCAN": {"vectors_A": [[7.4971, 0.0, 0.0], [0.0, 7.4971, 0.0], [0.0, 0.0, 3.369]], "fractional_sites": [["Hf", 0.1668, 0.6668, 0.0], ["Hf", 0.8332, 0.3332, 0.0], ["Hf", 0.3332, 0.1668, 0.0], ["Hf", 0.6668, 0.8332, 0.0], ["Pd", 0.3703, 0.8703, 0.5], ["Pd", 0.6297, 0.1297, 0.5], ["Pd", 0.1297, 0.3703, 0.5], ["Pd", 0.8703, 0.6297, 0.5], ["In", 0.0, 0.0, 0.5], ["In", 0.5, 0.5, 0.5]]}, "doubts": ["Some of these results are doubtful; see the notes after them."], "by_method": {"r²SCAN": {"rho_lambda_1e-16_ohm_m2": {"along a": 33.0, "along c": 8.17, "mean": 16.4}, "ballistic_conductance_1e15_S_m2": {"(001)": 0.704, "(100)": 0.289, "(110)": 0.265, "(101)": 0.654, "(111)": 0.617, "mean over all planes": 0.457}, "area_of_both_spins_per_A2": 18.6, "mean_speed_1e5_m_s": 5.26, "states_per_eV_and_atom": 0.481}, "PBEsol": {"rho_lambda_1e-16_ohm_m2": {"along a": 31.8, "along c": 8.1, "mean": 16.1}, "ballistic_conductance_1e15_S_m2": {"(001)": 0.718, "(100)": 0.304, "(110)": 0.279, "(101)": 0.666, "(111)": 0.627, "mean over all planes": 0.466}, "area_of_both_spins_per_A2": 19.0, "mean_speed_1e5_m_s": 4.89, "states_per_eV_and_atom": 0.517}, "RPBE": {"rho_lambda_1e-16_ohm_m2": {"along a": 33.3, "along c": 8.53, "mean": 16.9}, "ballistic_conductance_1e15_S_m2": {"(001)": 0.677, "(100)": 0.284, "(110)": 0.263, "(101)": 0.63, "(111)": 0.595, "mean over all planes": 0.443}, "area_of_both_spins_per_A2": 18.1, "mean_speed_1e5_m_s": 4.76, "states_per_eV_and_atom": 0.534}, "r²SCAN with spin–orbit coupling": {"rho_lambda_1e-16_ohm_m2": {"along a": 34.9, "along c": 8.17, "mean": 16.7}, "ballistic_conductance_1e15_S_m2": {"(001)": 0.7, "(100)": 0.274, "(110)": 0.254, "(101)": 0.649, "(111)": 0.612, "mean over all planes": 0.449}, "area_of_both_spins_per_A2": 18.3, "mean_speed_1e5_m_s": 5.18, "states_per_eV_and_atom": 0.483}, "LAK": {"rho_lambda_1e-16_ohm_m2": {"along a": 33.9, "along c": 8.0, "mean": 16.3}, "ballistic_conductance_1e15_S_m2": {"(001)": 0.714, "(100)": 0.282, "(110)": 0.259, "(101)": 0.662, "(111)": 0.625, "mean over all planes": 0.46}, "area_of_both_spins_per_A2": 18.7, "mean_speed_1e5_m_s": 5.47, "states_per_eV_and_atom": 0.467}, "TASK": {"rho_lambda_1e-16_ohm_m2": {"along a": 34.1, "along c": 8.18, "mean": 16.6}, "ballistic_conductance_1e15_S_m2": {"(001)": 0.699, "(100)": 0.278, "(110)": 0.256, "(101)": 0.649, "(111)": 0.613, "mean over all planes": 0.452}, "area_of_both_spins_per_A2": 18.4, "mean_speed_1e5_m_s": 5.81, "states_per_eV_and_atom": 0.432}, "HSE06": {"rho_lambda_1e-16_ohm_m2": {"along a": 34.9, "along c": 8.08, "mean": 16.6}, "ballistic_conductance_1e15_S_m2": {"(001)": 0.706, "(100)": 0.276, "(110)": 0.254, "(101)": 0.655, "(111)": 0.618, "mean over all planes": 0.453}, "area_of_both_spins_per_A2": 18.5, "mean_speed_1e5_m_s": 6.11, "states_per_eV_and_atom": 0.413}}, "mean_rho_lambda": {"range_across_methods_as_percent_of_their_mean": 5.1, "over_copper's_in_the_same_functional": {"r²SCAN": 2.49, "PBEsol": 2.47, "RPBE": 2.45, "r²SCAN with spin–orbit coupling": 2.54, "LAK": 2.48, "TASK": 2.52, "HSE06": 2.52}}, "sheets_in_r²SCAN_at_0_K_with_at_least_1_percent_of_the_area": [{"copies": 2, "form": "open", "percent_of_the_area": 54.0, "mean_speed_1e5_m_s": 4.51}, {"copies": 1, "form": "closed, around holes", "percent_of_the_area": 16.0, "mean_speed_1e5_m_s": 5.81}, {"copies": 2, "form": "open", "percent_of_the_area": 30.0, "mean_speed_1e5_m_s": 5.94}], "percent_of_the_projected_states_within_0.1_eV_of_the_Fermi_level_in_r²SCAN": {"Hf s": 4, "Hf p": 3, "Hf d": 59, "Pd s": 2, "Pd p": 5, "Pd d": 14, "In s": 1, "In p": 11}, "notes_on_the_results": {"doubts": ["In r²SCAN the program warned that its phonons hadn't converged with their meshes.", "Its lattice has imaginary harmonic phonons at 295 K in r²SCAN, PBEsol, RPBE and r²SCAN with spin–orbit coupling, of up to 7.1i meV. Whether the real crystal keeps this structure wasn't calculated.", "In HSE06 the program warned of a possible lower state, with a gap or unpaired spins, though true metals can get that warning too. A search of the primitive cell found none."]}, "run_times": ["r²SCAN relaxation of the crystal, with a search for lower electronic states, in the DFT code (10 atoms): 156 s on 32 vCPUs (Intel Xeon).", "PBEsol relaxation of the crystal, with a search for lower electronic states, in the DFT code (10 atoms): 76 s on 32 vCPUs (Intel Xeon).", "RPBE relaxation of the crystal, with a search for lower electronic states, in the DFT code (10 atoms): 353 s on 32 vCPUs (Intel Xeon).", "r²SCAN Fermi surface, in the DFT code (10 atoms): 44 s on 16 vCPUs (Intel Xeon 6975P-C).", "PBEsol Fermi surface, in the DFT code (10 atoms): 26 s on 16 vCPUs (AMD EPYC 9755).", "RPBE Fermi surface, in the DFT code (10 atoms): 24 s on 16 vCPUs (Intel Xeon 6975P-C).", "r²SCAN with spin–orbit coupling Fermi surface, in the DFT code (10 atoms): 133 s on 16 vCPUs (Intel Xeon).", "LAK Fermi surface, in the DFT code (10 atoms): 47 s on 16 vCPUs (Intel Xeon).", "TASK Fermi surface, in the DFT code (10 atoms): 59 s on 16 vCPUs (Intel Xeon 6975P-C).", "HSE06 Fermi surface, in the DFT code (10 atoms): 71 s on 16 vCPUs (Intel Xeon).", "HSE06 Fermi surface after a search for lower electronic states, in the DFT code (10 atoms): 1,097 s on 16 vCPUs (AMD EPYC 9755)."]}